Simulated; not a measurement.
{"series": "Mg clusters on bare α-Al₂O₃(0001)", "what_changes": "the number of atoms", "about": "These values are gathered from the members' own records, and the series may have further members that aren't given here. A pair of members is compared in the methods that have both. The methods disagree on it if two put it in opposite orders, each by more than any stated margin, and it's otherwise too close to tell if one is within that margin. Signs are counted likewise. A percentage is null where the mean size is within the margin. Agreement between methods doesn't show that they're right.", "quantities": [{"quantity": "binding of the last atom, against a lone adatom, in eV", "methods_and_checks": ["Slab DFT in our DFT code, on the lowest flat and heaped clusters that a search with learned potentials and DFT found. Each semilocal method relaxed those, and any hybrid's or VASP's values are single points. A positive binding is a gain. One that breaks or much stretches a bond of the slab counts as reacted, and is used only where no other was found, or where most clusters react. A cluster is heaped if an atom sits on top of others, or stands over 1.2 Å above one and clearly further from the slab, so an upright one counts. Any other is called flat, and can be tilted, puckered or even three-dimensional. Either may be a saddle. This method missed our own marks against measurements. In r²SCAN+rVV10, dimers' binding on metals had a median error of 47% (0.09 eV; always guessing the measured median gives 34%), too strong in 6 of 14, with the right sign in 10 of 11 changes over 0.1 eV. Lone atoms' binding, nearly all on metals, had a median error of 26% (0.53 eV; always guessing the measured median gives 15%), too strong in 21 of 26, with the right sign in 48 of 62 changes over 0.1 eV. Whether the flat cluster of six is the lower gave the observed wetting in 50 of 59 pairs, and wrongly said 'wets' in 9 and 'does not wet' in 0, while guessing that metals alone are wetted gets 50. No nitride, silica or passivated face was among these. The search can miss a form's lowest cluster, and the slab, its mesh or a sheet's cell can be too small. A search of twice the effort from another seed, on 25 random pairs whose surface mostly stays intact, ended over 0.1 eV lower for 8 of 129 structures and as much higher for 1 (by at most 1.2 eV, or 11% of that one's binding against free atoms). It found 6 forms that the first hadn't, and missed 3. With a denser mesh (and a metal one layer thicker) or a wider sheet, the binding per atom of 12 clusters of four against free atoms moved by at most 0.09 eV (2%). Heaped less flat moved by at most 0.11 eV (10% of its mean size), but for one case whose new search missed the lowest heap, by 2.0 eV."], "members": [{"member": "2 atoms", "r²SCAN+rVV10": -0.27, "PBEsol": -0.07, "rev-vdW-DF2": -0.15, "HSE06+D3(BJ)": -0.12}, {"member": "3 atoms", "r²SCAN+rVV10": 0.8, "PBEsol": 1.33, "rev-vdW-DF2": 1.01}, {"member": "4 atoms", "note": "Its flat form's atoms differ in height by 1.1 Å, so that form isn't a level layer.", "r²SCAN+rVV10": -0.1, "PBEsol": 0.06, "rev-vdW-DF2": -0.08}, {"member": "5 atoms", "r²SCAN+rVV10": 0.42, "PBEsol": 0.71, "rev-vdW-DF2": 0.67}, {"member": "6 atoms", "note": "Its flat form's atoms differ in height by 1.1 Å, so that form isn't a level layer.", "r²SCAN+rVV10": 0.1, "PBEsol": 0.25, "rev-vdW-DF2": 0.19}], "agreement": {"margin": 0.05, "all methods": {"on_each_member's_sign": {"agree": 4, "disagree": 1}, "on_each_pair's_order": {"agree": 10, "disagree": 0}}, "PBEsol against r²SCAN+rVV10": {"on_each_member's_sign": {"agree": 4, "disagree": 1}, "on_each_pair's_order": {"agree": 10, "disagree": 0}, "mean_difference": 0.266, "mean_absolute_difference_as_percent_of_the_mean_size": 78.7, "mean_absolute_difference_in_changes_between_members_as_percent_of_their_mean_size": 33.5}, "rev-vdW-DF2 against r²SCAN+rVV10": {"on_each_member's_sign": {"agree": 5, "disagree": 0}, "on_each_pair's_order": {"agree": 10, "disagree": 0}, "mean_difference": 0.138, "mean_absolute_difference_as_percent_of_the_mean_size": 40.8, "mean_absolute_difference_in_changes_between_members_as_percent_of_their_mean_size": 21.8}}}, {"quantity": "energy per atom over the bulk metal, in eV", "methods_and_checks": ["Slab DFT in our DFT code, on the lowest flat and heaped clusters that a search with learned potentials and DFT found. Each semilocal method relaxed those, and any hybrid's or VASP's values are single points. A positive binding is a gain. One that breaks or much stretches a bond of the slab counts as reacted, and is used only where no other was found, or where most clusters react. A cluster is heaped if an atom sits on top of others, or stands over 1.2 Å above one and clearly further from the slab, so an upright one counts. Any other is called flat, and can be tilted, puckered or even three-dimensional. Either may be a saddle. This method missed our own marks against measurements. In r²SCAN+rVV10, dimers' binding on metals had a median error of 47% (0.09 eV; always guessing the measured median gives 34%), too strong in 6 of 14, with the right sign in 10 of 11 changes over 0.1 eV. Lone atoms' binding, nearly all on metals, had a median error of 26% (0.53 eV; always guessing the measured median gives 15%), too strong in 21 of 26, with the right sign in 48 of 62 changes over 0.1 eV. Whether the flat cluster of six is the lower gave the observed wetting in 50 of 59 pairs, and wrongly said 'wets' in 9 and 'does not wet' in 0, while guessing that metals alone are wetted gets 50. No nitride, silica or passivated face was among these. The search can miss a form's lowest cluster, and the slab, its mesh or a sheet's cell can be too small. A search of twice the effort from another seed, on 25 random pairs whose surface mostly stays intact, ended over 0.1 eV lower for 8 of 129 structures and as much higher for 1 (by at most 1.2 eV, or 11% of that one's binding against free atoms). It found 6 forms that the first hadn't, and missed 3. With a denser mesh (and a metal one layer thicker) or a wider sheet, the binding per atom of 12 clusters of four against free atoms moved by at most 0.09 eV (2%). Heaped less flat moved by at most 0.11 eV (10% of its mean size), but for one case whose new search missed the lowest heap, by 2.0 eV."], "members": [{"member": "2 atoms", "r²SCAN+rVV10": 0.25, "PBEsol": 0.46, "rev-vdW-DF2": 0.21}, {"member": "3 atoms", "r²SCAN+rVV10": -0.06, "PBEsol": 0.0, "rev-vdW-DF2": -0.16}, {"member": "4 atoms", "note": "Its flat form's atoms differ in height by 1.1 Å, so that form isn't a level layer.", "r²SCAN+rVV10": 0.01, "PBEsol": 0.09, "rev-vdW-DF2": -0.06}, {"member": "5 atoms", "r²SCAN+rVV10": -0.05, "PBEsol": 0.02, "rev-vdW-DF2": -0.16}, {"member": "6 atoms", "note": "Its flat form's atoms differ in height by 1.1 Å, so that form isn't a level layer.", "r²SCAN+rVV10": -0.04, "PBEsol": 0.04, "rev-vdW-DF2": -0.14}], "agreement": {"margin": 0.04, "all methods": {"on_each_member's_sign": {"agree": 1, "disagree": 1, "too_close_to_tell": 3}, "on_each_pair's_order": {"agree": 7, "disagree": 0, "too_close_to_tell": 3}}, "PBEsol against r²SCAN+rVV10": {"on_each_member's_sign": {"agree": 1, "disagree": 0, "too_close_to_tell": 4}, "on_each_pair's_order": {"agree": 7, "disagree": 0, "too_close_to_tell": 3}, "mean_difference": 0.1, "mean_absolute_difference_as_percent_of_the_mean_size": 122.0, "mean_absolute_difference_in_changes_between_members_as_percent_of_their_mean_size": 45.6}, "rev-vdW-DF2 against r²SCAN+rVV10": {"on_each_member's_sign": {"agree": 3, "disagree": 0, "too_close_to_tell": 2}, "on_each_pair's_order": {"agree": 7, "disagree": 0, "too_close_to_tell": 3}, "mean_difference": -0.084, "mean_absolute_difference_as_percent_of_the_mean_size": 102.4, "mean_absolute_difference_in_changes_between_members_as_percent_of_their_mean_size": 25.0}}}, {"quantity": "heaped less flat, for the whole cluster (positive if flat is lower), in eV", "methods_and_checks": ["Slab DFT in our DFT code, on the lowest flat and heaped clusters that a search with learned potentials and DFT found. Each semilocal method relaxed those, and any hybrid's or VASP's values are single points. A positive binding is a gain. One that breaks or much stretches a bond of the slab counts as reacted, and is used only where no other was found, or where most clusters react. A cluster is heaped if an atom sits on top of others, or stands over 1.2 Å above one and clearly further from the slab, so an upright one counts. Any other is called flat, and can be tilted, puckered or even three-dimensional. Either may be a saddle. This method missed our own marks against measurements. In r²SCAN+rVV10, dimers' binding on metals had a median error of 47% (0.09 eV; always guessing the measured median gives 34%), too strong in 6 of 14, with the right sign in 10 of 11 changes over 0.1 eV. Lone atoms' binding, nearly all on metals, had a median error of 26% (0.53 eV; always guessing the measured median gives 15%), too strong in 21 of 26, with the right sign in 48 of 62 changes over 0.1 eV. Whether the flat cluster of six is the lower gave the observed wetting in 50 of 59 pairs, and wrongly said 'wets' in 9 and 'does not wet' in 0, while guessing that metals alone are wetted gets 50. No nitride, silica or passivated face was among these. The search can miss a form's lowest cluster, and the slab, its mesh or a sheet's cell can be too small. A search of twice the effort from another seed, on 25 random pairs whose surface mostly stays intact, ended over 0.1 eV lower for 8 of 129 structures and as much higher for 1 (by at most 1.2 eV, or 11% of that one's binding against free atoms). It found 6 forms that the first hadn't, and missed 3. With a denser mesh (and a metal one layer thicker) or a wider sheet, the binding per atom of 12 clusters of four against free atoms moved by at most 0.09 eV (2%). Heaped less flat moved by at most 0.11 eV (10% of its mean size), but for one case whose new search missed the lowest heap, by 2.0 eV."], "members": [{"member": "3 atoms", "r²SCAN+rVV10": 1.09, "PBEsol": 0.95, "rev-vdW-DF2": 1.01}, {"member": "4 atoms", "note": "Its flat form's atoms differ in height by 1.1 Å, so that form isn't a level layer.", "r²SCAN+rVV10": -0.07, "PBEsol": 0.22, "rev-vdW-DF2": 0.09, "HSE06+D3(BJ)": 0.01}, {"member": "5 atoms", "r²SCAN+rVV10": 0.44, "PBEsol": 0.42, "rev-vdW-DF2": 0.4}, {"member": "6 atoms", "note": "Its flat form's atoms differ in height by 1.1 Å, so that form isn't a level layer.", "r²SCAN+rVV10": 0.4, "PBEsol": 0.69, "rev-vdW-DF2": 0.84, "HSE06+D3(BJ)": 0.48}], "agreement": {"margin": 0.05, "all methods": {"on_each_member's_sign": {"agree": 3, "disagree": 1}, "on_each_pair's_order": {"agree": 5, "disagree": 0, "too_close_to_tell": 1}}, "PBEsol against r²SCAN+rVV10": {"on_each_member's_sign": {"agree": 3, "disagree": 1}, "on_each_pair's_order": {"agree": 5, "disagree": 0, "too_close_to_tell": 1}, "mean_difference": 0.105, "mean_absolute_difference_as_percent_of_the_mean_size": 37.0, "mean_absolute_difference_in_changes_between_members_as_percent_of_their_mean_size": 45.5}, "rev-vdW-DF2 against r²SCAN+rVV10": {"on_each_member's_sign": {"agree": 3, "disagree": 1}, "on_each_pair's_order": {"agree": 5, "disagree": 0, "too_close_to_tell": 1}, "mean_difference": 0.12, "mean_absolute_difference_as_percent_of_the_mean_size": 36.0, "mean_absolute_difference_in_changes_between_members_as_percent_of_their_mean_size": 50.0}, "HSE06+D3(BJ) against r²SCAN+rVV10": {"on_each_member's_sign": {"agree": 1, "disagree": 0, "too_close_to_tell": 1}, "on_each_pair's_order": {"agree": 1, "disagree": 0}, "mean_difference": 0.08, "mean_absolute_difference_as_percent_of_the_mean_size": 34.0, "mean_absolute_difference_in_changes_between_members_as_percent_of_their_mean_size": 0.0}}}]}